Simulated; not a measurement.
{"material": "P4/nmm TmOI(001) on Fm-3m LaAs(100)", "family": "junctions of semiconductors and insulators", "design": {"substrate": "LaAs", "film": "TmOI", "fit": 1}, "method": "Our DFT code. r²SCAN+rVV10 with PAW at 480 eV and a dipole correction, on two stoichiometric slabs that meet at one interface, in vacuum. A metal's slab is about 12 Å thick, and another's about 18 to 22 Å, or less in the densest crystals. The learned potential PET-MAD, with D3, thins the strained film, relaxes each slab's far face, and searches the placings of a few stored endings. It moves a magnetic metal, and some other magnets, only as a whole, and those thin as a usual metal does. For up to three pairs of endings, DFT then relaxes up to 6 Å on each side of the interface, with the rest of the film rigid, and the same atoms of each slab alone. The values are those of the pair with the highest work of separation less the cost of its two cuts, which is the potential's less what the bare slabs gain in DFT. Band edges are the unstrained bulk crystals' in HSE06, plus spin–orbit shifts from r²SCAN in VASP where an element is as heavy as Cu (in a magnet, only with Se, Br, Te or I). They are lined up by the atoms' potentials in each slab's middle, and followed to the interface along any field there. Where a metal's carriers enter r²SCAN's own bands, they are read just behind the relaxed atoms. The crystals were relaxed once beforehand in VASP's r²SCAN+rVV10, and PET-MAD ranked their faces.", "check_against_measurements": {"summary": "The valence offsets were compared with published measurements on 103 pairs, whatever face was measured, and the conduction offsets on 40, many of them derived from measured gaps. They were 0.91 and 0.93 eV off (root mean square). Half of the valence offsets were within 0.38 eV, but 19 missed by over 1 eV, and the worst by 3.9 eV. Sorted afterwards, those with a face that is said to be made neutral by a partly filled plane, or with a warning of a field, did no better than predicting no change, and those with a gap of over 6 eV were about 1.2 eV off. The work and the dipole are unchecked. About a fifth of the library was added after this comparison: most of its magnets, ordered alloys and semimetals, every crystal of over 24 atoms, and those with Pr, Nd or a noble gas.", "properties": {"valence offset": {"bar": "missed, with a mean error in a change of 0.92 eV, against a bar of 0.35 and 1.76 for predicting no change", "least_change_taken_as_resolved": "0.95 eV"}, "conduction offset": {"bar": "missed, with a mean error in a change of 0.70 eV, against a bar of 0.35 and 1.42 for predicting no change", "least_change_taken_as_resolved": "0.95 eV"}}}, "known_limit": "Where our DFT code holds a lanthanide's 4f shell in the core, it uses pslibrary's PAW files with an added f projector. That projector was set by agreement with VASP, so a repeat in VASP isn't wholly independent. Our DFT code often warns that a k-mesh, which is shifted off Γ, lacks the crystal's symmetry. For 107 bulk crystals with that warning, the HSE06 gaps were within 0.1 eV of VASP's. Its effect on the slabs is untested.", "no_result": "LaAs has no gap in HSE06 with spin–orbit coupling.", "run_times": ["structure search with the learned potential PET-MAD and D3 (124 atoms): 101 s on 16 vCPUs (AMD EPYC).", "r²SCAN+rVV10 potentials and edges of a bulk crystal in our DFT code, 2 runs (2 to 6 atoms): 5 to 6 s each on 16 vCPUs (AMD EPYC).", "HSE06 band edges of a bulk crystal in our DFT code (2 atoms): 5 s on 16 vCPUs (AMD EPYC).", "HSE06 band edges of a bulk crystal in our DFT code (6 atoms): 29 s on 16 vCPUs (AMD EPYC)."]}